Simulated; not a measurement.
{"material": "Pm-3m ScAl₃(111) on P6₃/mmc AgCoO₂(0001)", "family": "metals on semiconductors and insulators", "design": {"substrate": "AgCoO2", "film": "ScAl3", "fit": 1}, "method": "One abrupt interface between two stoichiometric slabs in vacuum, at 0 K, with the film strained to the substrate. Indices are on the axes of each space group's standard setting. Each crystal was relaxed beforehand in r²SCAN+rVV10 in VASP. The learned potential PET-MAD ranked its faces and endings, and with D3 chose the arrangement, and but for magnetic metals and some other magnets set the film's thinning and inner displacements and each slab's far face, which DFT holds as they are. r²SCAN+rVV10 in our DFT code (PAW, 480 eV, dipole correction) relaxed up to 6 Å on each side of the interface, and the same atoms of each slab alone, for up to three pairs of endings. The values are those of the pair with the highest work of separation less the cost of its two cuts, which is the potential's less what the bare slabs gain in DFT. Band edges are those of the unstrained bulk crystals in HSE06, plus any spin–orbit shift from r²SCAN in VASP, lined up by the atoms' potentials in each slab's middle, and followed to the interface along any field there.", "check_against_measurements": {"summary": "The barriers were compared with published measurements on 249 pairs, whatever face was measured and with a pair's two barriers related by its measured gap, and were 0.45 eV off for electrons and 0.53 for holes (root mean square), with the largest misses on wide gaps. Their differences between two substrates under one metal beat predicting none, though for electrons only narrowly without the gaps of over 5 eV, but those between two metals on one substrate didn't: they were 0.44 eV off against 0.38, though 70% of those measured at 0.2 eV or more had the right sign. The works were compared with those of 62 pairs, mostly from liquid drops on ceramics or glass and then raised by 28% (the median by which the solid metals' calculated surface energies exceed their liquids' measured surface tensions), and were 0.76 J/m² too high on average, most of all on nitrides, SiC and diamond, and their differences were worse than predicting none (1.04 against 0.54 J/m²). The dipole is unchecked. Where two metals' barriers were calculated to differ by 0.65 eV or more, the measured difference was typically a third of that, so a ranking of metals is the calculation's, and may not hold in real contacts. The 25 electron barriers that were calculated at 0.6 eV or less, with 1.5 eV or more for holes, were 0.5 eV too low on average. About a fifth of the library was added after this comparison: most of its magnets, ordered alloys and semimetals, every crystal of over 24 atoms, and those with Pr, Nd or a noble gas. Eleven electron barriers with those metals, seven of them Cr's, were then 0.77 eV off, or 0.43 without Cr on BN, which was 2.2 eV too low. Three more were stopped unfinished.", "properties": {"electron barrier": {"bar": "missed, with an error in a change of substrate of 0.63 eV, against a bar of 0.40 and 1.31 for predicting no change", "least_change_taken_as_resolved": "0.65 eV"}, "hole barrier": {"bar": "missed, with an error in a change of substrate of 0.80 eV, against a bar of 0.40 and 1.71 for predicting no change", "least_change_taken_as_resolved": "0.8 eV"}}, "failed": {"a barrier's change between two metals on one substrate": "an error of 0.44 eV, against a bar of 0.40 and 0.38 for predicting no change", "work of separation": "an error in a change of 1.04 J/m², against a bar of 0.45 and 0.54 for predicting no change"}}, "known_limit": "Against measurements of liquid metals on crystals with a gap, this method's works of separation did worse than predicting no change. They are those of ideal, clean faces, and can be many times the measured ones, above all on diamond, SiC and nitrides.", "warnings": ["Nothing tests how far the two crystals would react in time, or whether this interface could be grown. Other faces, endings or oxygen contents can give very different values."], "caution": "Some of these results are doubtful; see the notes after them.", "substrate": {"formula": "AgCoO2", "space_group": "P6_3/mmc", "lattice_lengths_A": [2.853, 2.853, 12.242], "face": "(0001)", "cells_in_the_ending": 2, "outer_planes_before_relaxing": "Ag, O₂ at 2.1 Å", "on_the_relaxed_bare_face": "each element's outermost atom lies at a depth of 0.0 Å for Ag, 1.7 Å for O and 2.7 Å for Co", "hse06_gap_eV": 2.8, "r2scan_rvv10_gap_without_spin_orbit_coupling_eV": 1.12, "spin_orbit_coupling_included": true, "bare_ionisation_energy_eV": 5.27, "bare_electron_affinity_eV": 2.47}, "film": {"formula": "ScAl3", "space_group": "Pm-3m", "lattice_lengths_A": [4.079, 4.079, 4.079], "face": "(111)", "cells_in_the_ending": 1, "outer_planes_before_relaxing": "ScAl₃, ScAl₃ at 2.4 Å", "on_the_relaxed_bare_face": "each element's outermost atom lies at a depth of 0.0 Å for Al and 0.2 Å for Sc", "note": "The lattice lengths are the unstrained crystal's, and the bare levels the strained film's.", "bare_work_function_eV": 4.39}, "fit": "1 cell of ScAl₃(111) on 4 of AgCoO₂(0001), with [01-1] along [1-210], in 28.2 Å² and 84 atoms; the film is strained by −1.1% and −1.1% in the plane and +0.7% along its normal", "values": {"electron_barrier_eV": 1.49, "hole_barrier_eV": 1.3, "work_of_separation_J_per_m2": 2.31, "shortest_distance_across_A": 2.53, "interface_dipole_eV": 0.43}, "standard_errors": {}, "definitions": {"electron_barrier_eV": "The substrate's conduction edge less the Fermi level.", "hole_barrier_eV": "The Fermi level less the substrate's valence edge.", "work_of_separation_J_per_m2": "The energy to part the interface into two relaxed slabs, with the film still strained.", "shortest_distance_across_A": "The shortest distance between an atom of the substrate and one of the film.", "interface_dipole_eV": "How far joining raises the film's levels against the substrate's, from where a common vacuum level puts them."}, "search": ["the learned potential PET-MAD, with D3's dispersion, relaxed 32 placings, and has a work of separation of 2.42 J/m² for this one", "AgCoO₂(0001) is made neutral by a partly filled outer plane, and ends, before relaxing and in 2 cells of its face, in Ag, O₂ at 2.1 Å", "ScAl₃ ends, before relaxing and in one cell of its face, in ScAl₃, ScAl₃ at 2.4 Å"], "other_endings": [], "bonding": "shortest distance across 2.53 Å (Al–Ag, the film's atom first); contacts within 1.17 times their covalent radii and 0.7 Å of both atoms' shortest: Al–Ag 21.3 per nm² at 2.53–2.74 Å", "structure": {"cell_A": [[2.853, 4.941, 0.0], [-5.706, 0.0, 0.0], [0.0, 0.0, 50.4]], "symbols": "Ag O O Co Co O O Ag Ag O O Co Co O O Ag Ag O O Co Co O O Ag Ag O O Co Co O O Ag Ag O O Co Co O O Ag Ag O O Co Co O O Ag Ag O O Co Co O O Ag Ag O O Co Co O O Ag Sc Al Al Al Sc Al Al Al Sc Al Al Al Sc Al Al Al Sc Al Al Al", "substrate_atoms": 64, "positions_from_the_learned_potential_A": [[-4.27, 0.67, 7.52], [-1.43, 4.15, 9.25], [-2.85, 1.62, 9.21], [-2.85, 0.0, 10.2], [-1.43, 2.48, 10.15], [-1.43, 0.84, 11.13], [-2.85, 3.28, 11.11], [-1.43, 0.82, 13.22], [-2.85, 3.29, 13.22], [-1.43, 0.82, 15.32], [-2.85, 3.29, 15.32], [-2.85, 0.0, 16.28], [-1.43, 2.47, 16.28], [-1.43, 4.12, 17.24], [-2.85, 1.65, 17.24], [-1.43, 4.12, 19.34], [-2.85, 1.65, 19.34], [-1.43, 4.12, 21.44], [-2.85, 1.65, 21.44], [-2.85, 0.0, 22.4], [-1.43, 2.47, 22.4], [-1.43, 0.82, 23.36], [-2.85, 3.29, 23.36], [-1.43, 0.82, 25.46], [-2.85, 3.29, 25.46], [-1.42, 0.82, 27.55], [-2.86, 3.31, 27.55], [-0.01, 4.93, 28.49], [-1.42, 2.48, 28.49], [-1.41, 4.11, 29.47], [-2.86, 1.65, 29.41], [-2.6, 1.44, 31.47], [-1.42, 0.67, 7.52], [1.43, 4.15, 9.25], [-0.0, 1.62, 9.21], [-0.0, 0.0, 10.2], [1.43, 2.48, 10.15], [-4.28, 0.84, 11.13], [-0.0, 3.28, 11.11], [-4.28, 0.82, 13.22], [-0.0, 3.29, 13.22], [-4.28, 0.82, 15.32], [-0.0, 3.29, 15.32], [0.0, 0.0, 16.28], [1.43, 2.47, 16.28], [1.43, 4.12, 17.24], [-0.0, 1.65, 17.24], [1.43, 4.12, 19.34], [-0.0, 1.65, 19.34], [1.43, 4.12, 21.44], [-0.0, 1.65, 21.44], [0.0, 0.0, 22.4], [1.43, 2.47, 22.4], [-4.28, 0.82, 23.36], [-0.0, 3.29, 23.36], [-4.28, 0.82, 25.46], [-0.0, 3.29, 25.46], [-4.3, 0.82, 27.55], [-0.0, 3.3, 27.54], [-0.0, 0.0, 28.54], [1.41, 2.48, 28.49], [1.4, 4.11, 29.46], [-0.0, 1.68, 29.46], [0.15, 3.17, 31.29], [0.24, 3.1, 42.77], [-1.2, 0.64, 42.87], [-2.61, 3.08, 42.87], [-4.02, 0.64, 42.88], [-2.61, 4.75, 40.39], [-4.03, 2.28, 40.45], [0.24, 4.76, 40.45], [-1.19, 2.27, 40.45], [-2.61, 1.46, 38.06], [-1.18, 3.93, 38.07], [0.25, 1.45, 38.06], [1.67, 3.93, 38.07], [0.24, 3.11, 35.79], [-1.16, 0.62, 35.66], [-2.61, 3.13, 35.65], [-4.05, 0.63, 35.65], [-2.6, 4.75, 33.15], [-4.06, 2.3, 33.38], [0.25, 4.74, 33.4], [-1.17, 2.28, 33.4]], "relaxed_positions_A": [[-4.27, 0.67, 7.52], [-1.43, 4.15, 9.25], [-2.85, 1.62, 9.21], [-2.85, 0.0, 10.2], [-1.43, 2.48, 10.15], [-1.43, 0.84, 11.13], [-2.85, 3.28, 11.11], [-1.43, 0.82, 13.22], [-2.85, 3.29, 13.22], [-1.43, 0.82, 15.32], [-2.85, 3.29, 15.32], [-2.85, 0.0, 16.28], [-1.43, 2.47, 16.28], [-1.43, 4.12, 17.24], [-2.85, 1.65, 17.24], [-1.43, 4.12, 19.34], [-2.85, 1.65, 19.34], [-1.43, 4.12, 21.44], [-2.85, 1.65, 21.44], [-2.85, 0.0, 22.4], [-1.43, 2.47, 22.4], [-1.43, 0.82, 23.36], [-2.85, 3.29, 23.36], [-1.43, 0.82, 25.46], [-2.85, 3.29, 25.46], [-1.42, 0.82, 27.57], [-2.85, 3.31, 27.57], [-0.0, 4.93, 28.51], [-1.42, 2.48, 28.51], [-1.41, 4.11, 29.48], [-2.85, 1.65, 29.42], [-2.62, 1.45, 31.49], [-1.42, 0.67, 7.52], [1.43, 4.15, 9.25], [-0.0, 1.62, 9.21], [-0.0, 0.0, 10.2], [1.43, 2.48, 10.15], [-4.28, 0.84, 11.13], [-0.0, 3.28, 11.11], [-4.28, 0.82, 13.22], [0.0, 3.29, 13.22], [-4.28, 0.82, 15.32], [0.0, 3.29, 15.32], [0.0, 0.0, 16.28], [1.43, 2.47, 16.28], [1.43, 4.12, 17.24], [0.0, 1.65, 17.24], [1.43, 4.12, 19.34], [0.0, 1.65, 19.34], [1.43, 4.12, 21.44], [0.0, 1.65, 21.44], [0.0, 0.0, 22.4], [1.43, 2.47, 22.4], [-4.28, 0.82, 23.36], [0.0, 3.29, 23.36], [-4.28, 0.82, 25.46], [0.0, 3.29, 25.46], [-4.29, 0.82, 27.57], [0.0, 3.29, 27.56], [-0.0, -0.0, 28.56], [1.42, 2.48, 28.51], [1.4, 4.11, 29.48], [-0.0, 1.68, 29.48], [0.1, 3.21, 31.28], [0.26, 3.1, 42.79], [-1.18, 0.64, 42.89], [-2.59, 3.08, 42.89], [-4.0, 0.64, 42.9], [-2.59, 4.75, 40.41], [-4.01, 2.28, 40.47], [0.26, 4.76, 40.47], [-1.18, 2.27, 40.47], [-2.59, 1.46, 38.08], [-1.17, 3.93, 38.09], [0.26, 1.45, 38.08], [1.69, 3.93, 38.09], [0.25, 3.1, 35.8], [-1.16, 0.62, 35.67], [-2.6, 3.1, 35.66], [-4.02, 0.63, 35.66], [-2.6, 4.74, 33.12], [-4.08, 2.3, 33.37], [0.25, 4.73, 33.4], [-1.16, 2.28, 33.39]], "largest_force_eV_per_A": 0.016}, "notes_on_the_results": {"warnings": ["Alone, the slab of AgCoO₂ has states deep in its gap, as a face that isn't fully reconstructed does. Its bare levels, the dipole and the work may therefore be far from a real surface's, and so may the line-up where the crystals hardly bond.", "The joined cell has rearranged, moving an atom of Ag in AgCoO₂ by 1.6 Å, and another search could end elsewhere.", "Alone, the slab of AgCoO₂ has rearranged, moving an atom of Ag by 1.8 Å, much as in the joined cell. Its bare levels are that slab's, and the work is measured against it."]}, "run_times": ["structure search with the learned potential PET-MAD and D3 (84 atoms): 198 s on 16 vCPUs (AMD EPYC).", "r²SCAN+rVV10 potentials and edges of a bulk crystal in our DFT code (8 atoms): 4 s on 16 vCPUs (AMD EPYC).", "HSE06 band edges of a bulk crystal in our DFT code (8 atoms): 9 s on 16 vCPUs (AMD EPYC).", "r²SCAN+rVV10 relaxation of a slab in our DFT code, 3 runs (20 to 84 atoms): 41 to 278 s each on 16 vCPUs (AMD EPYC).", "r²SCAN+rVV10 single point of a slab in our DFT code, 3 runs (20 to 84 atoms): 10 to 219 s each on 16 vCPUs (AMD EPYC)."]}